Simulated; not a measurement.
{"formula": "(NO2)RuF6", "space_group": "Cmmm", "property": "effective masses", "method": {"name": "r²SCAN+rVV10 without spin–orbit coupling or phonons, as the bare bands' conductivity masses, averaged over each edge's carriers at 300 K", "program": "The DFT code and BoltzTraP2 26.3.1"}, "notes": ["A carrier's mass is the harmonic mean over directions.", "The distance to the next band is the least at one k-point, among the states within 0.1 eV of the edge.", "The moments are held in their order, which a real crystal may have lost at 300 K. Another order, even of nearly the same energy, can halve or double a heavy mass.", "Values are capped at 50 mₑ. A heavier mass is only rough, and the interpolation's noise can make it far too light.", "The remaining notes are on the crystal's structure and ground state.", "Without a U, the gap in r²SCAN+rVV10 of a compound with moments on an open d shell can be several times too narrow.", "r²SCAN+rVV10 can choose the wrong magnetic order, or give one to a crystal that really has none."], "caution": "Some of these results are doubtful; see the notes after them.", "values": {"electron_mass_mₑ": "over 50", "electron_masses_by_direction_mₑ": {"along a": "over 50", "along b": "over 50", "along c": "over 50"}, "electron_density_of_states_mass_mₑ": 36, "effective_density_of_conduction_states_at_300_K_per_cm3": 5.5e+21, "distance_to_the_next_conduction_band_of_its_spin_eV": 0.01, "hole_mass_mₑ": 48, "hole_masses_by_direction_mₑ": {"along a": 23, "along b": "over 50", "along c": "over 50"}, "hole_density_of_states_mass_mₑ": 42, "effective_density_of_valence_states_at_300_K_per_cm3": 6.9e+21, "distance_to_the_next_valence_band_of_its_spin_eV": 0.0}, "structure": {"cell": {"a": 6.665, "b": 6.817, "c": 5.479}, "sites": [["Ru", "2a", 0, 0, 0], ["N", "2c", 0.5, 0, 0.5], ["O", "4h", 0.3327, 0, 0.5], ["F", "4g", 0.279, 0, 0], ["F", "8n", 0, 0.1909, 0.2449]], "relaxed_in": "r²SCAN+rVV10", "starting_structure": "a guess, made by putting other elements into another crystal's structure, and relaxing or resizing it with learned potentials"}, "ground_state": {"method": "r²SCAN+rVV10", "program": "dft", "energy_above_hull_meV_per_atom": 0, "magnetic_order": "antiferromagnetic"}, "notes_on_the_results": {"notes": ["Electrons: 69 mₑ along a, 130 along b and 790 along c, with a harmonic mean of 130. Their density-of-states mass, with all bands and valleys, is 36.2 mₑ. At the edge's own wavevector, the next band of its spin lies 0.09 eV higher. Among the states within 0.1 eV of the edge, that vertical distance falls to about 0.01 eV.", "Holes: 23.3 mₑ along a, 65 along b and 250 along c, with a harmonic mean of 48.1. Their density-of-states mass, with all bands and valleys, is 42.1 mₑ. Two bands of one spin meet at the edge, to within 5 meV.", "The gap of these bands, 2.21 eV, is well under HSE06's, 3.85, so their edges may be other states than the real ones, or have other shapes.", "The magnetic cell is twice as large as the crystal's primitive cell. That folds the bands, so the next band can be the same one, brought from another wavevector.", "The remaining notes are on the crystal's structure and ground state.", "The ground state leaves out spin–orbit coupling, which is strong on Ru, and can change or remove the moments, and with them the order and any gap."], "on_the_method": {"known_error": "We have no test on magnets or on crystals of molecules or on bands as narrow as its electrons' and holes', whose masses depend strongly on the functional, and whose real carriers often hop as small polarons."}}, "run_times": {"this_property": ["r²SCAN+rVV10 single point with band energies, 5 runs (20 atoms, 144 k-points, spin-polarised): from 10 s (bands at 1 k-point) to 66 s (bands at 320 k-points) on 16 vCPUs (Intel Xeon), summing to 2.6 min.", "BoltzTraP2, band interpolation and Boltzmann transport (20 atoms, 12 bands, 48 irreducible k-points): 7 s on 4 vCPUs (Intel Xeon).", "Together these used 42 vCPU-minutes."]}}